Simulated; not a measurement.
{"material": "Fm-3m Au(111) on P-3m1 Ho₂O₂Se(0001)", "family": "metals on semiconductors and insulators", "design": {"substrate": "Ho2O2Se", "film": "Au", "fit": 1}, "method": "One abrupt interface between two stoichiometric slabs in vacuum, at 0 K, with the film strained to the substrate. Indices are on the axes of each space group's standard setting. Each crystal was relaxed beforehand in r²SCAN+rVV10 in VASP. The learned potential PET-MAD ranked its faces and endings, and with D3 chose the arrangement, and but for magnetic metals and some other magnets set the film's thinning and inner displacements and each slab's far face, which DFT holds as they are. r²SCAN+rVV10 in our DFT code (PAW, 480 eV, dipole correction) relaxed up to 6 Å on each side of the interface, and the same atoms of each slab alone, for up to three pairs of endings. The values are those of the pair with the highest work of separation less the cost of its two cuts, which is the potential's less what the bare slabs gain in DFT. Band edges are those of the unstrained bulk crystals in HSE06, plus any spin–orbit shift from r²SCAN in VASP, lined up by the atoms' potentials in each slab's middle, and followed to the interface along any field there.", "check_against_measurements": {"summary": "The barriers were compared with published measurements on 249 pairs, whatever face was measured and with a pair's two barriers related by its measured gap, and were 0.45 eV off for electrons and 0.53 for holes (root mean square), with the largest misses on wide gaps. Their differences between two substrates under one metal beat predicting none, though for electrons only narrowly without the gaps of over 5 eV, but those between two metals on one substrate didn't: they were 0.44 eV off against 0.38, though 70% of those measured at 0.2 eV or more had the right sign. The works were compared with those of 62 pairs, mostly from liquid drops on ceramics or glass and then raised by 28% (the median by which the solid metals' calculated surface energies exceed their liquids' measured surface tensions), and were 0.76 J/m² too high on average, most of all on nitrides, SiC and diamond, and their differences were worse than predicting none (1.04 against 0.54 J/m²). The dipole is unchecked. Where two metals' barriers were calculated to differ by 0.65 eV or more, the measured difference was typically a third of that, so a ranking of metals is the calculation's, and may not hold in real contacts. The 25 electron barriers that were calculated at 0.6 eV or less, with 1.5 eV or more for holes, were 0.5 eV too low on average. About a fifth of the library was added after this comparison: most of its magnets, ordered alloys and semimetals, every crystal of over 24 atoms, and those with Pr, Nd or a noble gas. Eleven electron barriers with those metals, seven of them Cr's, were then 0.77 eV off, or 0.43 without Cr on BN, which was 2.2 eV too low. Three more were stopped unfinished.", "properties": {"electron barrier": {"bar": "missed, with an error in a change of substrate of 0.63 eV, against a bar of 0.40 and 1.31 for predicting no change", "least_change_taken_as_resolved": "0.65 eV"}, "hole barrier": {"bar": "missed, with an error in a change of substrate of 0.80 eV, against a bar of 0.40 and 1.71 for predicting no change", "least_change_taken_as_resolved": "0.8 eV"}}, "failed": {"a barrier's change between two metals on one substrate": "an error of 0.44 eV, against a bar of 0.40 and 0.38 for predicting no change", "work of separation": "an error in a change of 1.04 J/m², against a bar of 0.45 and 0.54 for predicting no change"}}, "warnings": ["The 4f electrons of Ho are held in the core, as for a trivalent atom, by pslibrary's PAW files with an added f projector that was set by agreement with VASP.", "Nothing tests how far the two crystals would react in time, or whether this interface could be grown. Other faces, endings or oxygen contents can give very different values."], "caution": "Some of these results are doubtful; see the notes after them.", "substrate": {"formula": "Ho2O2Se", "space_group": "P-3m1", "lattice_lengths_A": [3.79, 3.79, 6.744], "face": "(0001)", "cells_in_the_ending": 1, "outer_planes_before_relaxing": "O, Ho at 0.6 Å, Se at 2.5 Å", "on_the_relaxed_bare_face": "each element's outermost atom lies at a depth of 0.0 Å for O, 0.6 Å for Ho and 2.5 Å for Se", "hse06_gap_eV": 2.96, "r2scan_rvv10_gap_without_spin_orbit_coupling_eV": 2.48, "spin_orbit_coupling_included": true, "bare_ionisation_energy_eV": 4.87, "bare_electron_affinity_eV": 1.91}, "film": {"formula": "Au", "space_group": "Fm-3m", "lattice_lengths_A": [4.112, 4.112, 4.112], "face": "(111)", "cells_in_the_ending": 1, "outer_planes_before_relaxing": "Au, Au at 2.4 Å", "note": "The lattice lengths are the unstrained crystal's, and the bare levels the strained film's.", "bare_work_function_eV": 5.31}, "fit": "7 cells of Au(111) on 4 of Ho₂O₂Se(0001), with [3-1-2] along [11-20], in 49.8 Å² and 95 atoms; the film is strained by −1.5% and −1.5% in the plane and +2.1% along its normal", "values": {"electron_barrier_eV": 2.4, "hole_barrier_eV": 0.57, "work_of_separation_J_per_m2": 0.82, "shortest_distance_across_A": 2.46, "interface_dipole_eV": 1.01}, "standard_errors": {}, "definitions": {"electron_barrier_eV": "The substrate's conduction edge less the Fermi level.", "hole_barrier_eV": "The Fermi level less the substrate's valence edge.", "work_of_separation_J_per_m2": "The energy to part the interface into two relaxed slabs, with the film still strained.", "shortest_distance_across_A": "The shortest distance between an atom of the substrate and one of the film.", "interface_dipole_eV": "How far joining raises the film's levels against the substrate's, from where a common vacuum level puts them."}, "search": ["the learned potential PET-MAD, with D3's dispersion, relaxed 32 placings, and has a work of separation of 0.73 J/m² for this one", "Ho₂O₂Se ends, before relaxing and in one cell of its face, in O, Ho at 0.6 Å, Se at 2.5 Å", "the potential has no spin, and was given Y in place of Ho"], "other_endings": [], "bonding": "shortest distance across 2.46 Å (Au–O, the film's atom first); contacts within 1.17 times their covalent radii and 0.7 Å of both atoms' shortest: Au–Ho 14.1 per nm² at 3.19–3.66 Å", "structure": {"cell_A": [[7.579, 0.0, 0.0], [-3.79, 6.564, 0.0], [0.0, 0.0, 44.8]], "symbols": "O Ho Se Ho O O Ho Se Ho O O Ho Se Ho O O Ho Se Ho O O Ho Se Ho O O Ho Se Ho O O Ho Se Ho O O Ho Se Ho O O Ho Se Ho O O Ho Se Ho O O Ho Se Ho O O Ho Se Ho O Au Au Au Au Au Au Au Au Au Au Au Au Au Au Au Au Au Au Au Au Au Au Au Au Au Au Au Au Au Au Au Au Au Au Au", "substrate_atoms": 60, "positions_from_the_learned_potential_A": [[-0.0, 2.19, 6.81], [1.89, 1.09, 7.39], [-0.0, 0.0, 9.39], [-0.0, 2.19, 11.38], [1.89, 1.09, 11.97], [-0.0, 2.19, 13.66], [1.89, 1.09, 14.22], [0.0, 0.0, 16.18], [-0.0, 2.19, 18.15], [1.89, 1.09, 18.71], [-0.0, 2.19, 20.4], [1.9, 1.1, 21.0], [-0.0, 0.0, 22.98], [-0.0, 2.19, 25.0], [1.9, 1.09, 25.49], [-1.89, 5.47, 6.81], [-0.0, 4.37, 7.39], [-1.9, 3.28, 9.39], [-1.9, 5.47, 11.38], [-0.0, 4.38, 11.97], [-1.89, 5.47, 13.66], [-0.0, 4.38, 14.22], [5.68, 3.28, 16.18], [-1.89, 5.47, 18.15], [-0.0, 4.38, 18.71], [-1.89, 5.47, 20.4], [-0.0, 4.38, 21.0], [5.68, 3.28, 22.97], [-1.9, 5.46, 24.99], [0.0, 4.39, 25.46], [3.79, 2.19, 6.81], [5.68, 1.09, 7.39], [3.79, 0.0, 9.39], [3.79, 2.19, 11.38], [5.68, 1.09, 11.97], [3.79, 2.19, 13.66], [5.68, 1.09, 14.22], [3.79, 0.0, 16.18], [3.79, 2.19, 18.15], [5.68, 1.09, 18.71], [3.79, 2.19, 20.4], [5.68, 1.1, 21.0], [3.79, 0.0, 22.98], [3.79, 2.19, 25.0], [5.69, 1.09, 25.46], [1.89, 5.47, 6.81], [3.79, 4.37, 7.39], [1.89, 3.28, 9.39], [1.89, 5.47, 11.38], [3.79, 4.38, 11.97], [1.89, 5.47, 13.66], [3.79, 4.38, 14.22], [1.89, 3.28, 16.18], [1.89, 5.47, 18.15], [3.79, 4.38, 18.71], [1.89, 5.47, 20.4], [3.79, 4.38, 21.0], [1.89, 3.28, 22.98], [1.89, 5.47, 25.0], [3.78, 4.37, 25.46], [-1.28, 5.89, 37.99], [1.97, 0.89, 35.5], [-2.91, 6.2, 33.08], [-1.29, 5.88, 30.64], [1.96, 0.86, 28.17], [3.59, 4.95, 37.99], [3.05, 6.51, 35.5], [1.96, 5.26, 33.08], [3.59, 4.94, 30.67], [3.04, 6.49, 28.21], [5.76, 3.08, 37.99], [-2.36, 4.64, 35.5], [4.13, 3.39, 33.08], [5.75, 3.06, 30.67], [-2.36, 4.61, 28.2], [0.89, 4.01, 37.99], [0.35, 5.57, 35.5], [-0.74, 4.33, 33.08], [0.88, 4.01, 30.66], [0.35, 5.55, 28.19], [3.05, 2.14, 37.99], [2.51, 3.7, 35.5], [1.42, 2.45, 33.08], [3.05, 2.13, 30.64], [2.51, 3.68, 28.2], [5.22, 0.26, 37.99], [4.68, 1.82, 35.5], [3.59, 0.58, 33.08], [5.21, 0.25, 30.66], [4.67, 1.81, 28.2], [0.35, 1.2, 37.99], [-0.2, 2.76, 35.5], [6.29, 1.51, 33.08], [0.35, 1.19, 30.65], [-0.2, 2.74, 28.21]], "relaxed_positions_A": [[0.0, 2.19, 6.81], [1.89, 1.09, 7.39], [-0.0, 0.0, 9.39], [-0.0, 2.19, 11.38], [1.89, 1.09, 11.97], [0.0, 2.19, 13.66], [1.89, 1.09, 14.22], [0.0, 0.0, 16.18], [0.0, 2.19, 18.15], [1.89, 1.09, 18.71], [0.0, 2.19, 20.4], [1.89, 1.09, 20.96], [0.0, 0.0, 22.94], [-0.01, 2.2, 24.91], [1.9, 1.09, 25.44], [-1.89, 5.47, 6.81], [-0.0, 4.37, 7.39], [-1.9, 3.28, 9.39], [-1.9, 5.47, 11.38], [0.0, 4.38, 11.97], [-1.89, 5.47, 13.66], [0.0, 4.38, 14.22], [5.68, 3.28, 16.18], [-1.89, 5.47, 18.15], [0.0, 4.38, 18.71], [-1.89, 5.47, 20.4], [-0.0, 4.38, 20.96], [5.69, 3.28, 22.93], [-1.89, 5.46, 24.9], [0.0, 4.39, 25.4], [3.79, 2.19, 6.81], [5.68, 1.09, 7.39], [3.79, 0.0, 9.39], [3.79, 2.19, 11.38], [5.68, 1.09, 11.97], [3.79, 2.19, 13.66], [5.68, 1.09, 14.22], [3.79, 0.0, 16.18], [3.79, 2.19, 18.15], [5.68, 1.09, 18.71], [3.79, 2.19, 20.4], [5.68, 1.09, 20.96], [3.79, 0.0, 22.93], [3.79, 2.2, 24.9], [5.68, 1.11, 25.4], [1.89, 5.47, 6.81], [3.79, 4.37, 7.39], [1.89, 3.28, 9.39], [1.89, 5.47, 11.38], [3.79, 4.38, 11.97], [1.89, 5.47, 13.66], [3.79, 4.38, 14.22], [1.89, 3.28, 16.18], [1.89, 5.47, 18.15], [3.79, 4.38, 18.71], [1.89, 5.47, 20.4], [3.79, 4.38, 20.96], [1.89, 3.28, 22.94], [1.9, 5.48, 24.91], [3.79, 4.37, 25.39], [-1.28, 5.83, 37.74], [1.96, 0.83, 35.26], [-2.92, 6.14, 32.83], [-1.29, 5.87, 30.4], [1.97, 0.88, 27.89], [3.59, 4.89, 37.74], [3.05, 6.45, 35.26], [1.96, 5.2, 32.83], [3.58, 4.92, 30.45], [3.05, 6.5, 28.01], [5.75, 3.02, 37.74], [-2.37, 4.58, 35.26], [4.12, 3.33, 32.83], [5.74, 3.05, 30.46], [-2.35, 4.63, 28.02], [0.88, 3.95, 37.74], [0.34, 5.51, 35.26], [-0.75, 4.27, 32.83], [0.88, 3.99, 30.45], [0.36, 5.56, 27.97], [3.05, 2.08, 37.74], [2.5, 3.64, 35.26], [1.42, 2.39, 32.83], [3.03, 2.1, 30.4], [2.52, 3.69, 27.99], [5.21, 0.2, 37.74], [4.67, 1.76, 35.26], [3.58, 0.52, 32.83], [5.21, 0.23, 30.44], [4.68, 1.82, 28.0], [0.34, 1.14, 37.74], [-0.2, 2.7, 35.26], [6.29, 1.45, 32.83], [0.35, 1.16, 30.43], [-0.19, 2.74, 28.05]], "largest_force_eV_per_A": 0.067}, "notes_on_the_results": {"known_limit": "Against measurements of liquid metals on crystals with a gap, this method's works of separation did worse than predicting no change. They are those of ideal, clean faces, and can be many times the measured ones, above all on diamond, SiC and nitrides. Where our DFT code holds a lanthanide's 4f shell in the core, it uses pslibrary's PAW files with an added f projector. That projector was set by agreement with VASP, so a repeat in VASP isn't wholly independent. "}, "run_times": ["structure search with the learned potential PET-MAD and D3 (95 atoms): 158 s on 16 vCPUs (AMD EPYC).", "r²SCAN+rVV10 potentials and edges of a bulk crystal in our DFT code (5 atoms): 5 s on 16 vCPUs (AMD EPYC).", "HSE06 band edges of a bulk crystal in our DFT code (5 atoms): 34 s on 16 vCPUs (AMD EPYC).", "r²SCAN+rVV10 relaxation of a slab in our DFT code, 3 runs (35 to 95 atoms): 102 to 1,310 s each on 16 vCPUs (AMD EPYC, Intel Xeon).", "r²SCAN+rVV10 single point of a slab in our DFT code, 3 runs (35 to 95 atoms): 44 to 1,177 s each on 16 vCPUs (AMD EPYC, Intel Xeon)."]}